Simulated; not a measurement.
{"subject": "Diffusion of Al along the Σ5 (001) twist boundary of Ir (fcc)", "series": ["Solutes and the host's own atoms diffusing along the Σ5 (001) twist boundary of Ir (fcc), in which the moving element changes", "Diffusion of Al along grain boundaries of Ir (fcc), in which the boundary changes", "Diffusion of Al along the Σ5 (001) twist boundary of metals, in which the host changes"], "method": "Plane-wave PAW r²SCAN, at a cutoff of 570 eV, with no spin–orbit coupling, zero-point energy, tunnelling or entropy. The periodic cell has 140 sites and one defect, 8.6 Å from its images. Its size is fixed, as are the atoms at its second boundary, 13.7 Å away. The perfect crystal's cell has 108 sites, and meshes that are about as dense. A learned potential proposed the defect's forms and the hops between them, some of several atoms at once, within about 4.5 Å of the boundary. An optimiser of ours then relaxed on r²SCAN's forces the forms that might be lowest, and the forms and saddles of the lowest routes, aiming at 0.03 eV/Å, on 5 k-points and with a Gaussian smearing of 0.25 eV. Those runs had no spin. It passed by those of the host's hops that the potential, corrected by the case's DFT results, put about 0.3 eV or more under their route's top. Hops in which atoms pass from site to site in a ring round the cell were left out. Each relaxed hop was traced from end to end, in steps that move no atom by more than about 1 Å, so a short one may have no points but its ends and its top. No frequencies were calculated. Each energy is a single point on 28 k-points, with a search for lower electronic states, extrapolated from a smearing of 0.15 eV. There the program solves a few k-points and interpolates to the rest, and the search's trials take a coarser mesh. The other methods are such single points on r²SCAN's deciding structures, on 28 k-points, scaled to their own volume of Ir: PBEsol (330 eV, lengths × 0.9959) and RPBE (330 eV, lengths × 1.011). Lengths, charges and moments are r²SCAN's. A route is a chain of hops that carries Al on without end, at least partly along the named direction, and its migration barrier is its highest point over that defect's lowest form. A guest and its vacancy or extra atom travel together, within about half the cell's width, so routes on which they part are left out. Each activation energy counts from the lowest state in its own cell, so where the boundary binds the mover it can have a higher one than the crystal and still carry more. An activation energy adds the cost of forming that defect from the lowest state of Al in the same cell, with the host's atoms taken from or given to the perfect crystal.", "known_errors": "In random cases without a gap, a second search, twice as hard and on another potential, changed the easiest direction's value by 0.03 eV on average (2% of the mean value), and by over 0.1 eV in 4 of 32, and the other direction's by 0.02 eV on average (1% of the mean value), and by over 0.1 eV in 3 of 32. In tests, mostly of metals' grain boundaries, a new search in a cell of about twice the area changed the easiest direction's value by 0.15 eV on average (8% of the mean value), and by over 0.1 eV in 7 of 12, and the other direction's by 0.13 eV on average (6% of the mean value), and by over 0.1 eV in 3 of 11. One ordered boundary or interface at 0 K isn't a real one, which is more disordered and has many routes.", "lab_check": "This sort missed its lab check, of activation energies in metals. Differences between guests in one metal were off by 0.41 eV, or 148% of their measured size. Differences between metals' self-diffusion were off by 0.50 eV, or 54% of their measured size. Most guests' measurements are of the triple product, which includes segregation, and were compared with the route's top over the guest in the perfect crystal. The median of three of our higher-energy boundaries stood for a polycrystal. Each was taken in its easiest direction, though a real polycrystal needs the harder ones too.", "clean_boundary": {"method": "r²SCAN", "crystal": "fcc", "sigma": 5, "disorientation_deg": 36.87, "energy_J_m2": 1.34, "excess_volume_A": 0.26, "work_of_separation_J_m2": 4.97, "roomiest_hole_radius_A": 2.02, "roomiest_hole_radius_in_the_bulk_A": 1.92, "repeat_in_coincidence_cells": 1, "found_by": "A search of 1,067 trials on interatomic potentials, ranked by the learned PET-MAD, varied the grains' slide, the boundary's number of atoms and its repeat, at the crystal's composition. r²SCAN relaxed the lowest candidates, and this is the lowest of those that ended soundly, or the simplest that ties with it."}, "in_the_perfect_crystal": [{"defect": "Al on a site", "searched": {"PET-MAD": {"starts": 5, "forms": 1}, "r²SCAN": {"forms": 1}}, "forms": [{"form": "A", "Al": {"neighbours_A": {"Ir": [2.71, 2.71, 2.71, 2.71, 2.71, 2.71, 2.71, 2.71, 2.71, 2.71, 2.71, 2.71]}, "next_atom_beyond_those_A": 3.83, "Voronoi_volume_A3": 14.1, "from_the_nearest_Ir_site_A": 0.0, "Bader_charge_e": 2.32}, "over_the_lowest_form_eV": {"r²SCAN": 0.0}}], "lowest_form_over_the_lowest_state_of_Al_here_eV": {"r²SCAN": 0.0, "PBEsol": 0.0, "RPBE": 0.0}}, {"defect": "Al in place of Ir, with one Ir vacancy", "searched": {"PET-MAD": {"starts": 20, "forms": 4, "paths": 6}, "r²SCAN": {"forms": 3, "paths": 2}}, "forms": [{"form": "A", "Al": {"neighbours_A": {"Ir": [2.69, 2.69, 2.69, 2.69, 2.71, 2.71, 2.71, 2.73, 2.73, 2.73, 2.73, 2.78]}, "next_atom_beyond_those_A": 3.79, "Voronoi_volume_A3": 14.2, "from_the_nearest_Ir_site_A": 0.05, "Bader_charge_e": 2.32}, "emptiest_Ir_site_before_it_was_emptied": {"neighbours_A": {"Ir": [2.72, 2.72, 2.72, 2.72, 2.72, 2.72, 2.72, 2.72, 2.72, 2.72, 2.72, 2.72]}, "next_atom_beyond_those_A": 3.84, "Voronoi_volume_A3": 14.2}, "nearest_atom_to_that_site_now_A": 2.67, "Al_to_that_A": 5.38, "over_the_lowest_form_eV": {"r²SCAN": 0.0}}, {"form": "B", "Al": {"neighbours_A": {"Ir": [2.65, 2.65, 2.65, 2.65, 2.69, 2.7, 2.77, 2.77, 2.77, 2.77, 2.81]}, "next_atom_beyond_those_A": 3.72, "Voronoi_volume_A3": 15.4, "from_the_nearest_Ir_site_A": 0.12, "Bader_charge_e": 2.27}, "emptiest_Ir_site_before_it_was_emptied": {"neighbours_A": {"Ir": [2.72, 2.72, 2.72, 2.72, 2.72, 2.72, 2.72, 2.72, 2.72, 2.72, 2.72, 2.72]}, "next_atom_beyond_those_A": 3.84, "Voronoi_volume_A3": 14.2}, "nearest_atom_to_that_site_now_A": 2.6, "Al_to_that_A": 2.6, "over_the_lowest_form_eV": {"r²SCAN": 0.11}}], "lowest_form_over_the_lowest_state_of_Al_here_eV": {"r²SCAN": 1.61, "PBEsol": 1.85, "RPBE": 1.52}, "main_hops": [{"hop": 1, "between_forms": ["B", "B"], "atoms_that_move_A": [["Al", 2.48]], "Al_at_the_top": {"neighbours_A": {"Ir": [2.42, 2.42, 2.42, 2.42]}, "next_atom_beyond_those_A": 2.98, "Voronoi_volume_A3": 17.5, "Bader_charge_e": 2.24}, "top_over_its_two_ends_eV": {"r²SCAN": [0.69, 0.69]}, "top_over_the_lowest_form_eV": {"r²SCAN": 0.81}}, {"hop": 2, "between_forms": ["B", "B"], "atoms_that_move_A": [["Ir", 2.68]], "Ir_at_the_top": {"neighbours_A": {"Al": [2.41], "Ir": [2.46, 2.5, 2.58, 2.8, 2.8, 3.06, 3.07]}, "next_atom_beyond_those_A": 3.48, "Voronoi_volume_A3": 17.8, "Bader_charge_e": -0.36}, "top_over_its_two_ends_eV": {"r²SCAN": [2.39, 2.39]}, "top_over_the_lowest_form_eV": {"r²SCAN": 2.5}}], "lowest_route_in_any_direction": {"hops_in_a_repeat": 4, "repeat_A": 2.72, "highest_hop": 2, "migration_barrier_eV": {"r²SCAN": 2.5, "PBEsol": 2.6, "RPBE": 2.33}}}, {"defect": "Al as an interstitial, or on a site beside an interstitial Ir atom", "not_calculated": "The learned potential put this defect's forms, and any routes that it found, over 1 eV above another's."}], "at_the_boundary": [{"defect": "Al on a site", "searched": {"PET-MAD": {"starts": 36, "forms": 20}, "r²SCAN": {"forms": 10}}, "forms": [{"form": "A", "Al": {"height_A": 1.15, "neighbours_A": {"Ir": [2.47, 2.65, 2.66, 2.66, 2.69, 2.69, 2.69, 2.7, 2.77, 2.77]}, "next_atom_beyond_those_A": 3.48, "Voronoi_volume_A3": 14.9, "from_the_nearest_Ir_site_A": 0.04, "Bader_charge_e": 2.25}, "over_the_lowest_form_eV": {"r²SCAN": 0.0}}], "lowest_form_over_the_lowest_state_of_Al_here_eV": {"r²SCAN": 0.0, "PBEsol": 0.0, "RPBE": 0.0}}, {"defect": "Al in place of Ir, with one Ir vacancy", "searched": {"PET-MAD": {"starts": 292, "forms": 364, "paths": 1033}, "r²SCAN": {"forms": 54, "paths": 25, "further_tops_looked_at": 15}}, "forms": [{"form": "A", "Al": {"height_A": 0.78, "neighbours_A": {"Ir": [2.48, 2.48, 2.64, 2.65, 2.7, 2.74, 2.84, 2.85]}, "next_atom_beyond_those_A": 3.2, "Voronoi_volume_A3": 17.1, "from_the_nearest_Ir_site_A": 1.26, "Bader_charge_e": 2.21}, "emptiest_Ir_site_before_it_was_emptied": {"height_A": 1.17, "neighbours_A": {"Ir": [2.51, 2.66, 2.66, 2.67, 2.67, 2.69, 2.69, 2.73, 2.75, 2.79]}, "next_atom_beyond_those_A": 3.49, "Voronoi_volume_A3": 15.0}, "nearest_atom_to_that_site_now_A": 1.62, "Al_to_that_A": 1.62, "over_the_lowest_form_eV": {"r²SCAN": 0.0}}, {"form": "B", "Al": {"height_A": 1.12, "neighbours_A": {"Ir": [2.49, 2.53, 2.64, 2.67, 2.7, 2.76, 2.85, 2.88]}, "next_atom_beyond_those_A": 3.18, "Voronoi_volume_A3": 17.2, "from_the_nearest_Ir_site_A": 0.17, "Bader_charge_e": 2.19}, "emptiest_Ir_site_before_it_was_emptied": {"height_A": 1.17, "neighbours_A": {"Ir": [2.5, 2.66, 2.66, 2.67, 2.67, 2.69, 2.69, 2.74, 2.75, 2.78]}, "next_atom_beyond_those_A": 3.48, "Voronoi_volume_A3": 15.0}, "nearest_atom_to_that_site_now_A": 1.63, "Al_to_that_A": 2.58, "host_atoms_well_off_their_sites": 2, "over_the_lowest_form_eV": {"r²SCAN": 0.05}}, {"form": "C", "Al": {"height_A": 1.12, "neighbours_A": {"Ir": [2.49, 2.53, 2.64, 2.67, 2.7, 2.76, 2.85, 2.87]}, "next_atom_beyond_those_A": 3.17, "Voronoi_volume_A3": 17.1, "from_the_nearest_Ir_site_A": 0.17, "Bader_charge_e": 2.2}, "emptiest_Ir_site_before_it_was_emptied": {"height_A": 1.17, "neighbours_A": {"Ir": [2.5, 2.66, 2.66, 2.67, 2.67, 2.69, 2.69, 2.73, 2.75, 2.79]}, "next_atom_beyond_those_A": 3.48, "Voronoi_volume_A3": 15.0}, "nearest_atom_to_that_site_now_A": 1.63, "Al_to_that_A": 2.58, "host_atoms_well_off_their_sites": 2, "over_the_lowest_form_eV": {"r²SCAN": 0.08}}, {"form": "D", "Al": {"height_A": 1.14, "neighbours_A": {"Ir": [2.45, 2.58, 2.64, 2.66, 2.71, 2.72, 2.73, 2.76, 2.83]}, "next_atom_beyond_those_A": 3.32, "Voronoi_volume_A3": 16.4, "from_the_nearest_Ir_site_A": 0.12, "Bader_charge_e": 2.22}, "emptiest_Ir_site_before_it_was_emptied": {"height_A": 1.17, "neighbours_A": {"Ir": [2.5, 2.66, 2.66, 2.67, 2.67, 2.69, 2.69, 2.74, 2.75, 2.79]}, "next_atom_beyond_those_A": 3.48, "Voronoi_volume_A3": 15.0}, "nearest_atom_to_that_site_now_A": 2.42, "Al_to_that_A": 2.63, "over_the_lowest_form_eV": {"r²SCAN": 0.17}}, {"form": "E", "Al": {"height_A": 1.14, "neighbours_A": {"Ir": [2.45, 2.58, 2.64, 2.66, 2.71, 2.73, 2.75, 2.76, 2.82]}, "next_atom_beyond_those_A": 3.32, "Voronoi_volume_A3": 16.4, "from_the_nearest_Ir_site_A": 0.12, "Bader_charge_e": 2.22}, "emptiest_Ir_site_before_it_was_emptied": {"height_A": 1.17, "neighbours_A": {"Ir": [2.5, 2.66, 2.66, 2.67, 2.67, 2.69, 2.69, 2.73, 2.75, 2.79]}, "next_atom_beyond_those_A": 3.48, "Voronoi_volume_A3": 15.0}, "nearest_atom_to_that_site_now_A": 2.41, "Al_to_that_A": 2.63, "over_the_lowest_form_eV": {"r²SCAN": 0.21}}, {"form": "F", "Al": {"height_A": 1.13, "neighbours_A": {"Ir": [2.45, 2.63, 2.65, 2.66, 2.67, 2.67, 2.69, 2.7, 2.73, 2.79]}, "next_atom_beyond_those_A": 3.77, "Voronoi_volume_A3": 14.8, "from_the_nearest_Ir_site_A": 0.06, "Bader_charge_e": 2.25}, "emptiest_Ir_site_before_it_was_emptied": {"height_A": 1.17, "neighbours_A": {"Ir": [2.5, 2.66, 2.66, 2.67, 2.67, 2.69, 2.69, 2.74, 2.75, 2.78]}, "next_atom_beyond_those_A": 3.48, "Voronoi_volume_A3": 15.0}, "nearest_atom_to_that_site_now_A": 2.35, "Al_to_that_A": 3.46, "over_the_lowest_form_eV": {"r²SCAN": 0.27}}, {"form": "G", "Al": {"height_A": 1.14, "neighbours_A": {"Ir": [2.45, 2.63, 2.66, 2.66, 2.66, 2.67, 2.69, 2.7, 2.73, 2.79]}, "next_atom_beyond_those_A": 3.77, "Voronoi_volume_A3": 14.8, "from_the_nearest_Ir_site_A": 0.06, "Bader_charge_e": 2.25}, "emptiest_Ir_site_before_it_was_emptied": {"height_A": 1.17, "neighbours_A": {"Ir": [2.5, 2.66, 2.66, 2.67, 2.67, 2.69, 2.69, 2.73, 2.75, 2.79]}, "next_atom_beyond_those_A": 3.48, "Voronoi_volume_A3": 15.0}, "nearest_atom_to_that_site_now_A": 2.35, "Al_to_that_A": 3.45, "over_the_lowest_form_eV": {"r²SCAN": 0.3}}, {"form": "H", "Al": {"height_A": 1.12, "neighbours_A": {"Ir": [2.45, 2.62, 2.62, 2.68, 2.68, 2.69, 2.71, 2.72, 2.76, 2.8]}, "next_atom_beyond_those_A": 3.45, "Voronoi_volume_A3": 14.9, "from_the_nearest_Ir_site_A": 0.08, "Bader_charge_e": 2.25}, "emptiest_Ir_site_before_it_was_emptied": {"height_A": 1.17, "neighbours_A": {"Ir": [2.51, 2.66, 2.66, 2.67, 2.67, 2.69, 2.69, 2.74, 2.75, 2.78]}, "next_atom_beyond_those_A": 3.48, "Voronoi_volume_A3": 15.0}, "nearest_atom_to_that_site_now_A": 2.36, "Al_to_that_A": 3.81, "over_the_lowest_form_eV": {"r²SCAN": 0.31}}], "lowest_form_over_the_lowest_state_of_Al_here_eV": {"r²SCAN": 1.21, "PBEsol": 1.32, "RPBE": 1.12}, "main_hops": [{"hop": 1, "between_forms": ["A", "H"], "atoms_that_move_A": [["Ir", 2.2], ["Al", 1.19]], "Al_at_the_top": {"height_A": 1.07, "neighbours_A": {"Ir": [2.48, 2.56, 2.59, 2.69, 2.7, 2.75, 2.83, 2.86, 2.92, 3.04, 3.2]}, "next_atom_beyond_those_A": 3.54, "Voronoi_volume_A3": 15.6, "Bader_charge_e": 2.19}, "top_over_its_two_ends_eV": {"r²SCAN": [0.92, 0.61]}, "top_over_the_lowest_form_eV": {"r²SCAN": 0.92}}, {"hop": 2, "between_forms": ["one that isn't listed", "one that isn't listed"], "atoms_that_move_A": [["Ir", 1.62]], "Ir_at_the_top": {"height_A": 0.97, "neighbours_A": {"Ir": [2.49, 2.52, 2.59, 2.6, 2.7], "Al": [2.77]}, "next_atom_beyond_those_A": 3.11, "Voronoi_volume_A3": 17.5, "Bader_charge_e": -0.12}, "top_over_the_lowest_form_eV": {"r²SCAN": 1.09}}, {"hop": 3, "between_forms": ["one that isn't listed", "F"], "atoms_that_move_A": [["Ir", 1.61]], "Ir_at_the_top": {"height_A": 0.96, "neighbours_A": {"Ir": [2.5, 2.52, 2.55, 2.59, 2.69, 2.84]}, "next_atom_beyond_those_A": 3.16, "Voronoi_volume_A3": 17.4, "Bader_charge_e": 0.03}, "top_over_the_lowest_form_eV": {"r²SCAN": 1.09}}, {"hop": 4, "between_forms": ["D", "one that isn't listed"], "atoms_that_move_A": [["Ir", 2.26]], "Ir_at_the_top": {"height_A": 0.09, "neighbours_A": {"Ir": [2.59, 2.61, 2.67, 3.0, 3.03, 3.1, 3.18, 3.25], "Al": [2.75]}, "next_atom_beyond_those_A": 3.41, "Voronoi_volume_A3": 19.1, "Bader_charge_e": -0.15}, "top_over_the_lowest_form_eV": {"r²SCAN": 1.15}}, {"hop": 5, "between_forms": ["G", "D"], "atoms_that_move_A": [["Al", 2.64], ["Ir", 2.32]], "Al_at_the_top": {"height_A": 1.14, "neighbours_A": {"Ir": [2.47, 2.6, 2.66, 2.69, 2.7, 2.7, 2.7, 2.73, 2.77, 2.78]}, "next_atom_beyond_those_A": 3.69, "Voronoi_volume_A3": 14.9, "Bader_charge_e": 2.24}, "top_over_its_two_ends_eV": {"r²SCAN": [0.86, 0.98]}, "top_over_the_lowest_form_eV": {"r²SCAN": 1.15}}, {"hop": 6, "between_forms": ["F", "E"], "atoms_that_move_A": [["Ir", 2.26]], "Ir_at_the_top": {"height_A": 0.08, "neighbours_A": {"Ir": [2.59, 2.6, 2.67], "Al": [2.74]}, "next_atom_beyond_those_A": 3.03, "Voronoi_volume_A3": 19.1, "Bader_charge_e": -0.15}, "top_over_its_two_ends_eV": {"r²SCAN": [0.89, 0.95]}, "top_over_the_lowest_form_eV": {"r²SCAN": 1.16}}, {"hop": 7, "between_forms": ["one that isn't listed", "one that isn't listed"], "atoms_that_move_A": [["Ir", 2.26]], "Ir_at_the_top": {"height_A": 0.08, "neighbours_A": {"Ir": [2.6, 2.61, 2.67, 3.01, 3.03, 3.11, 3.18], "Al": [2.73]}, "next_atom_beyond_those_A": 3.27, "Voronoi_volume_A3": 19.1, "Bader_charge_e": -0.15}, "top_over_the_lowest_form_eV": {"r²SCAN": 1.18}}], "lowest_route_along_[310]": {"hops_in_a_repeat": 18, "repeat_A": {"[310]": 6.08, "[-130]": 0.0}, "highest_hop": 5, "migration_barrier_eV": {"r²SCAN": 1.15, "PBEsol": 1.15, "RPBE": 1.04}}, "lowest_route_along_[-130]": {"hops_in_a_repeat": 18, "repeat_A": {"[310]": 0.0, "[-130]": 6.08}, "highest_hop": 7, "migration_barrier_eV": {"r²SCAN": 1.18, "PBEsol": 1.17, "RPBE": 1.06}}}, {"defect": "Al as an interstitial, or on a site beside an interstitial Ir atom", "searched": {"PET-MAD": {"starts": 260, "forms": 123, "paths": 1500}, "r²SCAN": {"forms": 29, "paths": 23, "further_tops_looked_at": 40}}, "forms": [{"form": "A", "Al": {"height_A": 0.95, "neighbours_A": {"Ir": [2.29, 2.38, 2.38, 2.4, 2.4, 2.54, 2.54]}, "next_atom_beyond_those_A": 2.98, "Voronoi_volume_A3": 12.7, "from_the_nearest_Ir_site_A": 1.4, "Bader_charge_e": 2.31}, "Ir_atom_farthest_off_a_site": {"height_A": 0.68, "neighbours_A": {"Al": [2.4], "Ir": [2.54, 2.57, 2.58, 2.67, 2.67, 2.7, 2.7, 2.79, 2.81, 2.88]}, "next_atom_beyond_those_A": 3.75, "Voronoi_volume_A3": 13.9, "from_the_nearest_Ir_site_A": 1.44}, "Al_to_that_A": 2.4, "host_atoms_well_off_their_sites": 4, "over_the_lowest_form_eV": {"r²SCAN": 0.0}}, {"form": "B", "Al": {"height_A": 0.95, "neighbours_A": {"Ir": [2.29, 2.38, 2.38, 2.4, 2.4, 2.54, 2.54]}, "next_atom_beyond_those_A": 2.98, "Voronoi_volume_A3": 12.7, "from_the_nearest_Ir_site_A": 1.4, "Bader_charge_e": 2.31}, "Ir_atom_farthest_off_a_site": {"height_A": 0.68, "neighbours_A": {"Al": [2.4], "Ir": [2.54, 2.57, 2.58, 2.67, 2.67, 2.69, 2.7, 2.79, 2.81, 2.87]}, "next_atom_beyond_those_A": 3.76, "Voronoi_volume_A3": 13.9, "from_the_nearest_Ir_site_A": 1.43}, "Al_to_that_A": 2.4, "host_atoms_well_off_their_sites": 4, "over_the_lowest_form_eV": {"r²SCAN": 0.02}}, {"form": "C", "Al": {"height_A": 0.95, "neighbours_A": {"Ir": [2.29, 2.38, 2.38, 2.39, 2.4, 2.54, 2.54]}, "next_atom_beyond_those_A": 2.98, "Voronoi_volume_A3": 12.7, "from_the_nearest_Ir_site_A": 1.4, "Bader_charge_e": 2.31}, "Ir_atom_farthest_off_a_site": {"height_A": 0.68, "neighbours_A": {"Al": [2.4], "Ir": [2.54, 2.57, 2.58, 2.67, 2.68, 2.69, 2.7, 2.78, 2.81, 2.87]}, "next_atom_beyond_those_A": 3.75, "Voronoi_volume_A3": 13.9, "from_the_nearest_Ir_site_A": 1.43}, "Al_to_that_A": 2.4, "host_atoms_well_off_their_sites": 4, "over_the_lowest_form_eV": {"r²SCAN": 0.04}}, {"form": "D", "Al": {"height_A": 0.36, "neighbours_A": {"Ir": [2.26, 2.31, 2.35, 2.39, 2.4, 2.44, 2.65, 2.68, 2.74]}, "next_atom_beyond_those_A": 3.44, "Voronoi_volume_A3": 11.6, "from_the_nearest_Ir_site_A": 1.82, "Bader_charge_e": 2.33}, "over_the_lowest_form_eV": {"r²SCAN": 0.84}}, {"form": "E", "Al": {"height_A": 0.36, "neighbours_A": {"Ir": [2.25, 2.31, 2.35, 2.39, 2.4, 2.44, 2.65, 2.67, 2.74]}, "next_atom_beyond_those_A": 3.44, "Voronoi_volume_A3": 11.6, "from_the_nearest_Ir_site_A": 1.82, "Bader_charge_e": 2.33}, "over_the_lowest_form_eV": {"r²SCAN": 0.86}}, {"form": "F", "Al": {"height_A": 0.79, "neighbours_A": {"Ir": [2.41, 2.45, 2.46, 2.5, 2.52, 2.73, 2.78, 2.78, 3.01, 3.03]}, "next_atom_beyond_those_A": 3.12, "Voronoi_volume_A3": 14.1, "from_the_nearest_Ir_site_A": 0.86, "Bader_charge_e": 2.29}, "Ir_atom_farthest_off_a_site": {"height_A": 0.59, "neighbours_A": {"Ir": [2.38, 2.53, 2.57, 2.59, 2.59, 2.6, 2.62, 2.78], "Al": [2.41]}, "next_atom_beyond_those_A": 3.13, "Voronoi_volume_A3": 13.4, "from_the_nearest_Ir_site_A": 1.5}, "Al_to_that_A": 2.41, "host_atoms_well_off_their_sites": 2, "over_the_lowest_form_eV": {"r²SCAN": 1.08}}, {"form": "G", "Al": {"height_A": 0.79, "neighbours_A": {"Ir": [2.41, 2.45, 2.46, 2.5, 2.52, 2.76, 2.78, 2.78, 3.0, 3.02]}, "next_atom_beyond_those_A": 3.14, "Voronoi_volume_A3": 14.1, "from_the_nearest_Ir_site_A": 0.85, "Bader_charge_e": 2.29}, "Ir_atom_farthest_off_a_site": {"height_A": 0.58, "neighbours_A": {"Ir": [2.38, 2.53, 2.57, 2.59, 2.6, 2.6, 2.62, 2.77, 3.11], "Al": [2.41]}, "next_atom_beyond_those_A": 3.52, "Voronoi_volume_A3": 13.4, "from_the_nearest_Ir_site_A": 1.48}, "Al_to_that_A": 2.41, "host_atoms_well_off_their_sites": 2, "over_the_lowest_form_eV": {"r²SCAN": 1.12}}], "lowest_form_over_the_lowest_state_of_Al_here_eV": {"r²SCAN": 1.86, "PBEsol": 2.01, "RPBE": 1.73}, "main_hops": [{"hop": 1, "between_forms": ["D", "F"], "atoms_that_move_A": [["Ir", 1.67], ["Al", 1.37], ["Ir", 1.01]], "Al_at_the_top": {"height_A": 0.57, "neighbours_A": {"Ir": [2.37, 2.38, 2.41, 2.53, 2.57, 2.58, 2.59, 2.63, 2.77]}, "next_atom_beyond_those_A": 3.22, "Voronoi_volume_A3": 13.2, "Bader_charge_e": 2.31}, "top_over_its_two_ends_eV": {"r²SCAN": [0.46, 0.23]}, "top_over_the_lowest_form_eV": {"r²SCAN": 1.31}}, {"hop": 2, "between_forms": ["one that isn't listed", "one that isn't listed"], "atoms_that_move_A": [["Ir", 1.68], ["Al", 1.38], ["Ir", 1.05]], "Al_at_the_top": {"height_A": 0.56, "neighbours_A": {"Ir": [2.38, 2.38, 2.41, 2.54, 2.57, 2.58, 2.59, 2.63, 2.77]}, "next_atom_beyond_those_A": 3.2, "Voronoi_volume_A3": 13.2, "Bader_charge_e": 2.31}, "top_over_the_lowest_form_eV": {"r²SCAN": 1.31}}, {"hop": 3, "between_forms": ["one that isn't listed", "one that isn't listed"], "atoms_that_move_A": [["Ir", 1.67], ["Al", 1.37], ["Ir", 1.01]], "Al_at_the_top": {"height_A": 0.56, "neighbours_A": {"Ir": [2.37, 2.38, 2.41, 2.52, 2.57, 2.58, 2.59, 2.63, 2.76]}, "next_atom_beyond_those_A": 3.22, "Voronoi_volume_A3": 13.2, "Bader_charge_e": 2.31}, "top_over_the_lowest_form_eV": {"r²SCAN": 1.33}}, {"hop": 4, "between_forms": ["one that isn't listed", "one that isn't listed"], "atoms_that_move_A": [["Ir", 1.68], ["Al", 1.37], ["Ir", 1.02]], "Al_at_the_top": {"height_A": 0.56, "neighbours_A": {"Ir": [2.37, 2.38, 2.41, 2.53, 2.57, 2.58, 2.59, 2.63, 2.77]}, "next_atom_beyond_those_A": 3.21, "Voronoi_volume_A3": 13.2, "Bader_charge_e": 2.31}, "top_over_the_lowest_form_eV": {"r²SCAN": 1.33}}, {"hop": 5, "between_forms": ["E", "G"], "atoms_that_move_A": [["Ir", 1.69], ["Al", 1.38], ["Ir", 1.05]], "Al_at_the_top": {"height_A": 0.57, "neighbours_A": {"Ir": [2.37, 2.38, 2.41, 2.53, 2.57, 2.58, 2.59, 2.63, 2.78]}, "next_atom_beyond_those_A": 3.21, "Voronoi_volume_A3": 13.2, "Bader_charge_e": 2.31}, "top_over_its_two_ends_eV": {"r²SCAN": [0.48, 0.22]}, "top_over_the_lowest_form_eV": {"r²SCAN": 1.34}}], "lowest_route_along_[310]": {"hops_in_a_repeat": 20, "repeat_A": {"[310]": 6.08, "[-130]": 0.0}, "highest_hop": 5, "migration_barrier_eV": {"r²SCAN": 1.34, "PBEsol": 1.29, "RPBE": 1.18}}, "lowest_route_along_[-130]": {"hops_in_a_repeat": 9, "repeat_A": {"[310]": 0.0, "[-130]": 6.08}, "highest_hop": 2, "migration_barrier_eV": {"r²SCAN": 1.31, "PBEsol": 1.26, "RPBE": 1.16}}}], "result": {"in the perfect crystal": {"carried_in_r²SCAN_by": "Al in place of Ir, with one Ir vacancy", "activation_energy_eV": {"r²SCAN": 4.11, "PBEsol": 4.45, "RPBE": 3.85}}, "along [310]": {"carried_in_r²SCAN_by": "Al in place of Ir, with one Ir vacancy", "activation_energy_eV": {"r²SCAN": 2.36, "PBEsol": 2.47, "RPBE": 2.16}}, "along [-130]": {"carried_in_r²SCAN_by": "Al in place of Ir, with one Ir vacancy", "activation_energy_eV": {"r²SCAN": 2.39, "PBEsol": 2.48, "RPBE": 2.18}}, "segregation_energy_eV_negative_if_bound": {"r²SCAN": -0.2, "PBEsol": -0.25, "RPBE": -0.21}, "easiest_top_over_the_lowest_state_in_the_perfect_crystal_eV": {"r²SCAN": 2.17, "PBEsol": 2.22, "RPBE": 1.95}, "easiest_direction_less_the_perfect_crystal_eV": {"r²SCAN": -1.75, "PBEsol": -1.98, "RPBE": -1.69}, "agreement": "The methods agree on the sign. In r²SCAN, PBEsol and RPBE the activation energy is lower along the boundary. They span 0.29 eV, or 15% of the largest.", "with_the_segregation_energy_counted": {"about": "That difference plus the segregation energy is the change in the activation energy of the flux of Al, while it's dilute and in equilibrium with the perfect crystal. A strongly bound one soon fills its sites, and then gains less.", "easiest_direction_less_the_perfect_crystal_eV": {"r²SCAN": -1.94, "PBEsol": -2.23, "RPBE": -1.9}, "agreement": "The methods agree on the sign. In r²SCAN, PBEsol and RPBE that flux has a lower activation energy along the boundary. They span 0.33 eV, or 15% of the largest."}, "log10_rates": {"about": "The common logarithm of (kT/h) exp(−E/kT), per second, with that activation energy as E. The prefactor is assumed, and entropies and correlation are left out, so it may be off by a few powers of ten.", "at_100_C": {"easiest direction": {"r²SCAN": -19.0, "PBEsol": -20.5, "RPBE": -16.3, "spread": 4.2}, "perfect crystal": {"r²SCAN": -42.6, "PBEsol": -47.2, "RPBE": -39.1, "spread": 8.1}}, "at_400_C": {"easiest direction": {"r²SCAN": -4.5, "PBEsol": -5.3, "RPBE": -3.0, "spread": 2.3}, "perfect crystal": {"r²SCAN": -17.6, "PBEsol": -20.2, "RPBE": -15.7, "spread": 4.5}}}}, "structures": {"of": "Al in place of Ir, with one Ir vacancy, at the boundary, relaxed in r²SCAN", "cell_A": [[6.0794, 6.0794, 0.0], [-6.0794, 6.0794, 0.0], [-1.2228, -2.4329, 27.4378]], "boundary_at_z_A": 13.72, "symbols": "Ir Ir Ir Ir Ir Ir Ir Ir Ir Ir Ir Ir Ir Ir Ir Ir Ir Ir Ir Ir Ir Ir Ir Ir Ir Ir Ir Ir Ir Ir Ir Ir Ir Ir Ir Ir Ir Ir Ir Ir Ir Ir Ir Ir Ir Ir Ir Ir Ir Ir Ir Ir Ir Ir Ir Ir Ir Ir Ir Ir Ir Ir Ir Ir Ir Ir Ir Ir Ir Ir Ir Ir Ir Ir Ir Ir Ir Ir Ir Ir Ir Ir Ir Ir Ir Ir Ir Ir Ir Ir Ir Ir Ir Ir Ir Ir Ir Ir Ir Ir Ir Ir Ir Ir Ir Ir Ir Ir Ir Ir Ir Ir Ir Ir Ir Ir Ir Ir Ir Ir Ir Ir Ir Ir Ir Ir Ir Ir Ir Ir Ir Ir Ir Ir Ir Ir Ir Ir Al", "lowest_form_A": [[-0.0, 0.0, 0.86], [2.44, 1.23, 1.17], [3.64, 4.85, 1.17], [4.85, 2.44, 1.17], [1.23, 3.64, 1.17], [4.26, -0.62, 26.27], [-0.62, 1.84, 26.27], [0.59, -1.84, 26.27], [3.05, 3.05, 26.27], [1.82, 0.61, 26.57], [-0.0, 6.08, 0.86], [2.44, 7.31, 1.17], [3.64, 10.93, 1.17], [4.85, 8.52, 1.17], [1.23, 9.71, 1.17], [4.26, 5.46, 26.27], [-0.62, 7.92, 26.27], [0.59, 4.24, 26.27], [3.05, 9.13, 26.27], [1.82, 6.69, 26.57], [0.61, 1.82, 3.0], [5.48, 4.28, 3.01], [1.81, 5.48, 3.01], [4.27, 0.61, 3.0], [3.04, 3.05, 3.05], [1.21, 3.66, 4.96], [2.44, 1.22, 4.96], [3.65, 4.89, 4.95], [4.88, 2.46, 4.96], [0.01, 0.02, 4.95], [5.47, 4.3, 6.89], [0.64, 1.85, 6.88], [3.05, 3.07, 6.89], [1.83, 5.49, 6.88], [4.27, 0.65, 6.88], [0.01, 0.04, 8.81], [1.22, 3.68, 8.83], [4.88, 2.48, 8.82], [3.66, 4.91, 8.83], [2.44, 1.25, 8.82], [3.04, 3.14, 10.75], [1.82, -0.55, 10.73], [5.46, 4.34, 10.78], [0.63, 1.87, 10.77], [4.29, 0.67, 10.76], [4.84, 2.52, 12.57], [2.47, 1.3, 12.57], [0.04, 0.04, 12.78], [3.03, 2.96, 14.69], [1.79, 0.55, 14.87], [0.57, 4.2, 14.73], [-0.6, 1.75, 14.86], [4.27, -0.63, 14.87], [4.82, 3.62, 16.67], [1.2, 2.39, 16.68], [3.63, 1.16, 16.73], [2.41, -1.27, 16.69], [-0.02, -0.05, 16.73], [3.02, 3.0, 18.63], [4.23, -0.65, 18.64], [0.6, 4.21, 18.63], [-0.62, 1.79, 18.63], [1.81, 0.56, 18.64], [4.85, 3.62, 20.55], [2.42, -1.25, 20.56], [3.64, 1.19, 20.56], [1.2, 2.39, 20.56], [-0.02, -0.04, 20.57], [3.02, 3.02, 22.48], [-0.62, 1.79, 22.49], [0.61, -1.85, 22.49], [4.25, -0.62, 22.49], [1.81, 0.59, 22.49], [4.86, 3.64, 24.39], [2.43, -1.22, 24.43], [3.63, 1.21, 24.44], [1.21, 2.41, 24.43], [0.0, -0.01, 24.44], [0.61, 7.9, 3.01], [5.48, 10.35, 3.01], [1.82, 11.56, 3.01], [4.27, 6.7, 3.01], [3.04, 9.13, 3.05], [1.21, 9.75, 4.96], [2.44, 7.3, 4.95], [3.65, 10.97, 4.96], [4.88, 8.53, 4.95], [0.01, 6.1, 4.95], [5.46, 10.35, 6.89], [0.62, 7.94, 6.88], [3.03, 9.14, 6.89], [1.85, 11.58, 6.89], [4.26, 6.73, 6.88], [-0.0, 6.12, 8.8], [1.22, 9.76, 8.8], [4.9, 8.54, 8.81], [3.67, 11.0, 8.81], [2.45, 7.33, 8.8], [3.05, 9.14, 10.68], [1.83, 5.5, 10.71], [5.51, 10.37, 10.75], [0.62, 7.92, 10.75], [4.3, 6.72, 10.75], [4.87, 8.59, 12.58], [2.51, 7.34, 12.57], [3.65, 10.96, 12.53], [1.25, 9.75, 12.53], [0.04, 6.08, 12.8], [3.02, 9.09, 14.62], [1.79, 6.62, 14.86], [0.56, 10.31, 14.85], [-0.62, 7.84, 14.89], [4.24, 5.44, 14.73], [4.84, 9.68, 16.69], [1.21, 8.48, 16.7], [3.63, 7.24, 16.67], [2.41, 4.79, 16.66], [-0.0, 6.02, 16.72], [3.03, 9.07, 18.62], [4.22, 5.44, 18.62], [0.59, 10.28, 18.64], [-0.62, 7.87, 18.62], [1.82, 6.65, 18.64], [4.85, 9.7, 20.55], [2.42, 4.84, 20.56], [3.64, 7.27, 20.56], [1.2, 8.48, 20.56], [-0.01, 6.04, 20.57], [3.02, 9.1, 22.48], [-0.62, 7.87, 22.49], [0.61, 4.23, 22.49], [4.25, 5.46, 22.49], [1.82, 6.67, 22.49], [4.86, 9.72, 24.39], [2.43, 4.86, 24.43], [3.63, 7.28, 24.44], [1.21, 8.49, 24.44], [0.0, 6.07, 24.44], [2.46, 4.62, 12.94]], "top_of_the_easiest_route_A": [[-0.0, 0.0, 0.86], [2.44, 1.23, 1.17], [3.64, 4.85, 1.17], [4.85, 2.44, 1.17], [1.23, 3.64, 1.17], [4.26, -0.62, 26.27], [-0.62, 1.84, 26.27], [0.59, -1.84, 26.27], [3.05, 3.05, 26.27], [1.82, 0.61, 26.57], [-0.0, 6.08, 0.86], [2.44, 7.31, 1.17], [3.64, 10.93, 1.17], [4.85, 8.52, 1.17], [1.23, 9.71, 1.17], [4.26, 5.46, 26.27], [-0.62, 7.92, 26.27], [0.59, 4.24, 26.27], [3.05, 9.13, 26.27], [1.82, 6.69, 26.57], [0.6, 1.8, 3.01], [5.46, 4.26, 3.0], [1.8, 5.47, 3.01], [4.26, 0.6, 3.01], [3.03, 3.03, 3.05], [1.18, 3.63, 4.95], [2.41, 1.19, 4.95], [3.62, 4.86, 4.95], [4.85, 2.42, 4.96], [-0.02, -0.02, 4.95], [5.42, 4.23, 6.87], [0.59, 1.79, 6.88], [3.0, 3.02, 6.88], [1.78, 5.44, 6.89], [4.23, 0.6, 6.88], [-0.04, -0.04, 8.8], [1.16, 3.62, 8.81], [4.83, 2.41, 8.8], [3.6, 4.84, 8.82], [2.39, 1.17, 8.82], [2.96, 2.97, 10.72], [1.76, -0.61, 10.76], [5.41, 4.21, 10.75], [0.57, 1.76, 10.75], [4.21, 0.57, 10.73], [4.73, 2.35, 12.57], [3.58, 4.79, 12.57], [1.21, 3.49, 12.61], [-0.07, -0.02, 12.77], [3.08, 3.07, 14.68], [2.22, 0.84, 13.64], [0.66, 4.32, 14.91], [-0.42, 1.83, 14.83], [4.92, 3.69, 16.69], [1.28, 2.46, 16.7], [3.67, 1.24, 16.68], [2.48, -1.17, 16.72], [0.08, 0.08, 16.72], [3.08, 3.08, 18.64], [4.28, -0.58, 18.63], [0.64, 4.28, 18.63], [-0.56, 1.86, 18.65], [1.88, 0.63, 18.63], [4.9, 3.68, 20.56], [2.46, -1.19, 20.56], [3.68, 1.24, 20.56], [1.24, 2.45, 20.57], [0.03, 0.03, 20.56], [3.05, 3.06, 22.48], [-0.6, 1.83, 22.49], [0.64, -1.81, 22.49], [4.28, -0.58, 22.49], [1.84, 0.62, 22.49], [4.87, 3.66, 24.4], [2.44, -1.2, 24.43], [3.65, 1.22, 24.43], [1.23, 2.43, 24.44], [0.02, 0.01, 24.44], [0.6, 7.88, 3.01], [5.46, 10.34, 3.01], [1.81, 11.54, 3.01], [4.26, 6.68, 3.01], [3.03, 9.11, 3.05], [1.18, 9.71, 4.95], [2.41, 7.27, 4.96], [3.62, 10.94, 4.95], [4.86, 8.5, 4.95], [-0.02, 6.07, 4.95], [5.43, 10.31, 6.87], [0.6, 7.9, 6.88], [3.02, 9.09, 6.89], [1.8, 11.51, 6.88], [4.22, 6.66, 6.89], [-0.04, 6.04, 8.81], [1.16, 9.71, 8.82], [4.83, 8.48, 8.81], [3.61, 10.92, 8.81], [2.39, 7.26, 8.81], [2.99, 9.09, 10.7], [1.76, 5.42, 10.76], [5.43, 10.32, 10.77], [0.55, 7.86, 10.75], [4.23, 6.64, 10.74], [4.79, 8.51, 12.54], [2.41, 7.29, 12.55], [3.55, 10.94, 12.6], [1.17, 9.67, 12.57], [-0.06, 6.01, 12.86], [3.08, 9.15, 14.65], [1.83, 6.69, 14.88], [0.7, 10.48, 14.88], [-0.55, 7.94, 14.87], [4.34, 5.52, 14.88], [4.89, 9.76, 16.66], [1.28, 8.55, 16.69], [3.71, 7.36, 16.67], [2.49, 4.88, 16.71], [0.03, 6.11, 16.74], [3.08, 9.15, 18.62], [4.29, 5.51, 18.63], [0.63, 10.35, 18.64], [-0.58, 7.94, 18.62], [1.88, 6.72, 18.64], [4.89, 9.76, 20.56], [2.48, 4.89, 20.55], [3.66, 7.34, 20.55], [1.22, 8.52, 20.56], [0.04, 6.08, 20.56], [3.04, 9.14, 22.48], [-0.59, 7.91, 22.49], [0.64, 4.27, 22.49], [4.28, 5.5, 22.49], [1.84, 6.7, 22.49], [4.87, 9.73, 24.4], [2.44, 4.88, 24.43], [3.64, 7.3, 24.43], [1.23, 8.51, 24.44], [0.02, 6.09, 24.44], [4.26, -0.51, 14.86]]}, "run_times": ["search for forms and paths on the learned potential PET-MAD, 24 runs (107 to 141 atoms): 2 to 2,047 s each on 8 vCPUs (AMD EPYC, Intel Xeon).", "search for forms and paths on the learned potential PET-MAD, 2 runs (139 to 141 atoms): 3,433 to 5,657 s each on 16 vCPUs (Intel Xeon).", "force constants on the learned potential PET-MAD, from which DFT's optimiser starts, 40 runs (139 to 141 atoms): 36 to 254 s each on 8 vCPUs (AMD EPYC, Intel Xeon).", "r²SCAN relaxations of forms, paths and saddles in the DFT code, 45 runs (139 to 141 atoms): 18 to 175 s each on one H100.", "r²SCAN single point, with a search for lower electronic states, in the DFT code, 29 runs (108 to 141 atoms): 49 to 84 s each on one H100.", "PBEsol stresses of the perfect crystal, for its lattice, in the DFT code (1 atoms): 5 s on 16 vCPUs (AMD EPYC).", "PBEsol single point, with a search for lower electronic states, in the DFT code, 13 runs (139 to 141 atoms): 21 to 28 s each on one H100.", "RPBE stresses of the perfect crystal, for its lattice, in the DFT code (1 atoms): 5 s on 16 vCPUs (AMD EPYC).", "RPBE single point, with a search for lower electronic states, in the DFT code, 13 runs (139 to 141 atoms): 22 to 29 s each on one H100.", "r²SCAN single point, with a search for lower electronic states, in the DFT code, 2 runs (108 to 140 atoms): 49 to 59 s each on one H200.", "PBEsol single point, with a search for lower electronic states, in the DFT code (140 atoms): 21 s on one H200.", "RPBE single point, with a search for lower electronic states, in the DFT code (140 atoms): 24 s on one H200.", "r²SCAN relaxations of forms, paths and saddles in the DFT code, 5 runs (107 to 108 atoms): 408 to 703 s each on 8 vCPUs (AMD EPYC 9755).", "PBEsol single point, with a search for lower electronic states, in the DFT code, 4 runs (107 to 108 atoms): 197 to 226 s each on 8 vCPUs (AMD EPYC, AMD EPYC 9755).", "RPBE single point, with a search for lower electronic states, in the DFT code, 4 runs (107 to 108 atoms): 204 to 258 s each on 8 vCPUs (AMD EPYC, AMD EPYC 9755).", "r²SCAN single point, with a search for lower electronic states, in the DFT code, 4 runs (107 atoms): 439 to 710 s each on 16 vCPUs (AMD EPYC, AMD EPYC 9755, Intel Xeon, Intel Xeon 6975P-C)."]}